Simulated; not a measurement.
{"material": "amorphous Si₉₂Sc₈ oxynitride with 36% N", "family": "silicate, aluminate and oxynitride glasses", "design": {"Al": 0, "Mg": 0, "Sr": 0, "La": 0, "Y": 0, "Sc": 8, "Ta": 0, "Ti": 0, "nitrogen": 36}, "nominal_atomic_percent": {"Si": 34.57, "Sc": 3.01, "O": 39.95, "N": 22.47}, "method": "One small cell of this glass, which a learned potential quenched from the melt. r²SCAN in the DFT code relaxed the atoms without spin, in a cell whose volume the potential had set, and HSE06 was run on the result. A gap lies between a cell's highest filled and lowest empty levels at Γ, so tail and defect states count. The formation energy is from the elements' crystals and O₂ and N₂ molecules, with no correction. The quench is many orders of magnitude faster than any real melt's, and the glass has no hydrogen or pores, so a deposited film may be denser or lighter. This composition may crystallise, unmix or lose nitrogen when it is really melted.", "check_against_measurements": "None of these values has been checked against measurements.", "atoms_in_the_cell": {"N": 18, "O": 32, "Sc": 2, "Si": 28}, "shows_crystalline_order": false, "formation_energy_ev_per_atom": -2.177, "r2scan_gap_ev": 3.65, "hse06_gap_ev": 4.862, "relaxation": {"converged": true, "steps": 5, "energy_change_ev": -0.101, "largest_force_left_ev_per_angstrom": 0.048}, "structure_from_the_learned_potential": {"cubic_cell_side_angstrom": 10.1, "positions_angstrom": {"N": [[2.595, 2.926, 0.506], [8.047, 6.766, 9.614], [0.551, 8.883, 5.282], [9.13, 6.536, 1.973], [1.003, 0.532, 1.318], [2.397, 3.282, 7.47], [8.48, 8.262, 7.088], [5.76, 0.691, 3.63], [5.459, 6.288, 3.83], [0.328, 8.91, 9.243], [9.155, 9.361, 1.954], [7.481, 5.312, 5.62], [9.686, 3.637, 6.479], [1.422, 4.874, 2.152], [7.26, 2.443, 5.65], [8.108, 7.722, 4.277], [7.437, 9.198, 9.414], [2.785, 0.782, 9.347]], "O": [[5.247, 7.239, 9.785], [4.125, 8.612, 3.516], [0.272, 6.199, 5.884], [4.646, 2.841, 8.578], [4.234, 4.477, 2.101], [2.935, 7.931, 8.917], [7.947, 3.167, 8.484], [9.009, 4.286, 0.456], [2.211, 9.604, 7.122], [2.974, 0.367, 4.734], [5.633, 7.728, 5.712], [4.986, 3.972, 6.163], [0.964, 1.456, 5.947], [2.935, 7.168, 5.367], [5.181, 0.376, 7.729], [8.656, 1.701, 0.711], [0.377, 2.561, 9.103], [1.692, 3.671, 4.726], [6.847, 8.158, 1.687], [1.308, 7.712, 1.24], [1.142, 7.005, 3.59], [6.163, 3.804, 3.712], [7.943, 10.077, 5.303], [9.505, 4.603, 3.965], [8.177, 1.316, 3.062], [3.019, 5.715, 0.219], [5.487, 1.018, 0.211], [0.317, 2.416, 2.782], [8.65, 1.043, 7.513], [4.086, 5.496, 8.053], [6.756, 5.275, 1.528], [3.533, 0.783, 2.188]], "Sc": [[7.095, 9.934, 7.409], [6.956, 0.355, 1.342]], "Si": [[1.281, 7.285, 5.133], [4.057, 3.941, 7.512], [8.995, 2.901, 9.712], [7.183, 1.147, 4.389], [0.738, 6.469, 2.152], [9.605, 1.142, 2.089], [2.843, 4.471, 1.253], [8.419, 2.537, 7.0], [6.411, 3.905, 5.324], [4.391, 7.438, 4.596], [5.643, 4.986, 2.717], [9.236, 5.014, 5.532], [0.731, 3.853, 3.38], [2.002, 9.243, 8.656], [6.784, 6.767, 4.92], [4.165, 0.157, 3.583], [8.905, 8.721, 5.529], [3.833, 6.605, 9.241], [1.991, 2.53, 9.016], [8.809, 8.22, 8.744], [8.223, 5.647, 0.826], [0.437, 9.07, 0.902], [4.638, 1.226, 8.965], [1.197, 3.05, 6.176], [1.69, 0.041, 5.694], [6.738, 7.802, 0.005], [2.517, 1.245, 1.044], [8.33, 7.954, 2.561]]}}, "structure_relaxed_by_dft": {"cubic_cell_side_angstrom": 10.1, "positions_angstrom": {"N": [[2.587, 2.923, 0.513], [8.033, 6.764, 9.613], [0.561, 8.881, 5.285], [9.115, 6.537, 1.964], [1.014, 0.517, 1.333], [2.402, 3.274, 7.467], [8.481, 8.265, 7.087], [5.765, 0.683, 3.673], [5.468, 6.294, 3.813], [0.329, 8.907, 9.257], [9.148, 9.357, 1.94], [7.482, 5.316, 5.599], [9.688, 3.628, 6.453], [1.425, 4.867, 2.154], [7.253, 2.448, 5.659], [8.092, 7.742, 4.265], [7.411, 9.208, 9.402], [2.788, 0.775, 9.368]], "O": [[5.236, 7.217, 9.797], [4.131, 8.618, 3.53], [0.26, 6.214, 5.9], [4.65, 2.857, 8.594], [4.223, 4.482, 2.097], [2.934, 7.922, 8.892], [7.962, 3.191, 8.476], [9.038, 4.281, 0.453], [2.221, 9.609, 7.127], [2.986, 0.386, 4.762], [5.632, 7.716, 5.716], [4.989, 3.977, 6.162], [0.954, 1.454, 5.951], [2.927, 7.16, 5.371], [5.198, 0.387, 7.758], [8.67, 1.699, 0.701], [0.385, 2.552, 9.091], [1.704, 3.665, 4.726], [6.843, 8.14, 1.672], [1.293, 7.698, 1.26], [1.127, 6.98, 3.603], [6.145, 3.798, 3.702], [7.969, 10.087, 5.302], [9.522, 4.623, 3.959], [8.179, 1.315, 3.059], [3.006, 5.701, 0.197], [5.467, 1.062, 0.251], [0.33, 2.407, 2.796], [8.67, 1.049, 7.513], [4.086, 5.501, 8.036], [6.753, 5.252, 1.51], [3.523, 0.786, 2.215]], "Sc": [[7.095, 9.944, 7.403], [6.959, 0.385, 1.293]], "Si": [[1.277, 7.282, 5.133], [4.065, 3.939, 7.509], [9.005, 2.903, 9.698], [7.193, 1.154, 4.397], [0.72, 6.459, 2.169], [9.607, 1.129, 2.092], [2.839, 4.477, 1.246], [8.425, 2.533, 6.994], [6.41, 3.906, 5.312], [4.393, 7.44, 4.603], [5.636, 4.986, 2.706], [9.236, 5.025, 5.525], [0.73, 3.847, 3.388], [1.987, 9.234, 8.653], [6.78, 6.77, 4.909], [4.171, 0.163, 3.606], [8.909, 8.731, 5.526], [3.83, 6.6, 9.23], [1.999, 2.515, 9.016], [8.797, 8.232, 8.746], [8.223, 5.632, 0.811], [0.437, 9.057, 0.914], [4.653, 1.24, 8.971], [1.199, 3.046, 6.168], [1.695, 0.046, 5.695], [6.731, 7.791, 10.094], [2.524, 1.243, 1.054], [8.307, 7.959, 2.548]]}}, "run_times": ["a learned potential's quench at 7 K/ps in LAMMPS, 4 melts to a run, 4 runs (399 to 402 atoms): 4,340 to 5,658 s each on 4 vCPUs (AMD EPYC).", "a learned potential's quench of 6 small cells in LAMMPS (80 atoms): 275 s on 4 vCPUs (AMD EPYC).", "r²SCAN relaxation, 6 runs (77 to 82 atoms): 17 to 62 s each on 16 vCPUs (AMD EPYC, Intel Xeon).", "r²SCAN single point, 6 runs (77 to 82 atoms): 5 to 33 s each on 16 vCPUs (AMD EPYC, Intel Xeon).", "HSE06 single point, 6 runs (77 to 82 atoms): 10 to 36 s each on 16 vCPUs (AMD EPYC, Intel Xeon)."]}